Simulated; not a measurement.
{"formula": "FrInP2S7", "space_group": "C2", "property": "band gap", "method": {"name": "HSE06, without phonons or spin–orbit coupling, but for the values that name the coupling", "program": "dft", "known_error": "In our tests on 150 semiconductors to which it gave 1 to 4 eV, HSE06 missed the measured gap by 0.3 eV on average, and was up to about 1 eV too narrow in ionic ones."}, "notes": ["HSE06's band edges were sought on its k-mesh, at points where the ground state's bands lie at or near their edges, and where its own levels pointed to a narrower gap. So a place that symmetry doesn't fix is usually taken from those bands, and is only rough.", "The change that spin–orbit coupling makes to the gap is from HSE06 made self-consistent with it.", "Coordinates of k are in the reciprocal axes of the conventional cell.", "The remaining notes are on the crystal's structure and ground state.", "Nearly all the compounds of Fr from which the hull is built are copies of like elements' compounds, so a missing competing phase is likelier than usual."], "values": {"band_gap_eV": 3.12, "gap_type": "indirect, but nearly direct", "valence_top_at": "Γ", "conduction_bottom_at": "near k = (0.19, 0, −0.28)", "least_direct_gap_eV": 3.15, "least_direct_gap_at": "near k = (0.19, 0, −0.28)", "band_gap_with_spin_orbit_eV": 3.12, "least_direct_gap_with_spin_orbit_eV": 3.14}, "structure": {"cell": {"a": 8.857, "b": 9.874, "c": 6.732, "beta": 97.92}, "sites": [["Fr", "2a", 0, 0, 0], ["In", "2b", 0, 0.6009, 0.5], ["P", "4c", 0.1943, 0.2554, 0.5862], ["S", "2b", 0, 0.1265, 0.5], ["S", "4c", 0.1309, 0.4166, 0.7407], ["S", "4c", 0.1699, 0.6381, 0.2159], ["S", "4c", 0.2023, 0.7864, 0.6587]], "relaxed_in": "r²SCAN+rVV10", "starting_structure": "a guess, made by putting other elements into another crystal's structure, with its cell estimated from like compounds, by learned potentials and a fit to DFT's volumes"}, "ground_state": {"method": "r²SCAN+rVV10", "program": "dft", "energy_above_hull_meV_per_atom": 0, "band_gap_eV": 2.43, "band_gap_with_spin_orbit_eV": 2.42, "magnetic_order": "none"}, "notes_on_the_results": {"notes": ["At their nearest, the two edges' k-points lie 0.28 Å⁻¹ apart."]}, "run_times": {"this_property": ["HSE06 single point with band energies, 2 runs (11 atoms): 11 s (18 k-points, bands at 1 k-point) and 26 s (45 k-points, bands at 8 k-points) on 16 vCPUs (AMD EPYC).", "HSE06+SOC single point with band energies (11 atoms, 18 k-points, bands at 1 k-point): 4.5 min on 32 vCPUs (Intel Xeon).", "Together these used 2.6 vCPU-hours."]}}